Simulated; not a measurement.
{"formula": "Ti2Mo13", "space_group": "P-1", "property": "orbital make-up of the electronic states", "method": {"name": "r²SCAN, with Löwdin's projections of the states", "program": "our DFT code", "known_error": "In our tests on 61 crystals, our DFT code and VASP agreed within 0.05 eV on a centre and 1 point on a share nine times in ten, but another choice of orbitals often changes a share by 10 to 60% of itself, and typically moves a centre by 0.1 eV, or by 0.3 for an early metal's d and 0.7 for a metal's p."}, "notes": ["Our DFT code projects the states on free atoms' orbitals, made orthogonal by Löwdin's method, and our own script averages over energy, so counts and shares are approximate.", "A shell's centre is the mean energy of the middle 80% of its filled states, over all its element's atoms, and its marks are the means around their 10% and 90% points. Its count includes its share of the bonds, so a formally empty shell has one too.", "Energies are from the Fermi level, and states are counted down to −17 eV. A shell may have gaps between its marks, so its centre is a mean and needn't be a level. Weight in a distant band can pull a mark far out, and the centre too.", "Densities of states are of both spins, and are converged to about 5%, except beside narrow peaks and in dips. Those at the Fermi level are averaged over about 0.1 eV, so beside a steep edge they take in its tail.", "The rest of the states lies in shells that aren't named, such as most elements' outer s, or in no orbital, as between the atoms. Most metals' empty p shells aren't projected on, so their neighbours' counts and shares take in part of that weight."], "structure": {"cell": {"a": 5.231, "b": 7.039, "c": 7.033, "alpha": 66.41, "beta": 82.29, "gamma": 82.22}, "sites": [["Ti", "2i", 0.1312, 0.4666, 0.8027], ["Mo", "1a", 0, 0, 0], ["Mo", "2i", 0.0651, 0.7352, 0.4004], ["Mo", "2i", 0.2047, 0.1967, 0.2011], ["Mo", "2i", 0.2646, 0.931, 0.5997], ["Mo", "2i", 0.3384, 0.6678, 0.0007], ["Mo", "2i", 0.3947, 0.4, 0.4027], ["Mo", "2i", 0.4696, 0.1328, 0.7997]], "relaxed_in": "r²SCAN", "starting_structure": "a guess, made by putting other elements into another crystal's structure, and relaxing or resizing it with learned potentials"}, "values": {"filled_shells": {"Ti 3d": {"electrons_per_atom": 2.8, "centre_eV": -1.81, "lower_mark_eV": -3.8, "upper_mark_eV": -0.5}, "Mo 4d": {"electrons_per_atom": 5.2, "centre_eV": -2.63, "lower_mark_eV": -4.4, "upper_mark_eV": -0.9}}, "states_at_the_fermi_level_per_eV_per_atom": 0.5, "mean_states_per_eV_per_atom_in_ranges_from_the_fermi_level": {"−1.5 to 0 eV": 0.95, "−0.3 to 0 eV": 0.53, "0 to 0.3 eV": 0.48, "0 to 1.5 eV": 0.74}, "shares_at_the_fermi_level_percent": {"Mo 4d": 69, "Ti 3d": 14, "the rest": 17}, "states_at_the_fermi_level_per_eV_per_atom_of_its_element": {"Ti 3d": 0.54, "Mo 4d": 0.4}}, "ground_state": {"method": "r²SCAN", "program": "our DFT code", "energy_above_hull_meV_per_atom": 0, "magnetic_order": "none"}, "notes_on_the_results": {"notes": ["Within 1.5 eV of the Fermi level the density of states, per eV and atom and averaged over about 0.1 eV, is highest (1.55) at −1.35 eV. Within 1.5 eV of the Fermi level it is lowest (0.47) at +0.15 eV."]}, "run_times": {"this_property": ["Our DFT code, r²SCAN single point with density of states (15 atoms, 252 k-points, 1,300-point k-mesh for the density of states): 2.0 min on 16 vCPUs (AMD EPYC)."]}}